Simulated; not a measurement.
{"reaction": "IrCl3 + AlI3 → IrCl2I + AlClI2", "what": "Exchange of ligands in the gas: Cl on Ir changes places with I on the Al of AlI3.", "about": "One reaction of two uncharged molecules in the gas. The first is a precursor for atomic layer or chemical vapour deposition, a fragment of one or the product of its earlier exchanges, and the other a co-reactant, etchant, by-product or radical that it may meet. Such reactions run where doses overlap, and are only analogues of those on a surface. The reaction was listed by rule, so the same pair may react faster in another way, and its molecules may never have been made. Each is taken as a monomer, though some, such as BH3 and many of Al's, dimerise. Formulas show which atoms are joined, and no multiple bonds.", "method": {"program": "PySCF 2.15.1, in Gaussian basis sets with density fitting. Elements beyond Kr have scalar-relativistic core potentials, and lighter ones no relativity.", "search": "The learned potential OrbMol-v2 searched each molecule's shapes, conformers and spins. It sought the path from random guesses with the bonds half made, and by drawing the free molecules together, and followed each saddle down on both sides. Isomers of one complex are taken to interconvert freely.", "structures": "The lowest few forms of each molecule and the lowest path's saddles were relaxed in ωB97X-D3(BJ), in def2-TZVP with def2-SVP on C and H. So were that path's intermediates, and the reactants' complex and the deepest one where the potential binds them by over 34 kJ/mol, in one whole spin. That functional also gave the harmonic vibrations (by finite differences), the dipoles, the Mayer bond orders and the Hirshfeld charges, whose free atoms are spherical, spin-restricted Hartree–Fock ones.", "energies": "Single points on those structures in def2-TZVPD, with no counterpoise correction. ωB97M-V is the main method, and each molecule has the spin that is lowest in it. Open shells are unrestricted, and so is a singlet saddle, pair's complex or molecule with a partly filled d shell, where ωB97X-D3(BJ) finds that lower. Those states were tested for stability only in that functional, from which the others start. The d⁰ molecules of Cr, Ru and Os were tested too, unless a doubt says otherwise, but are taken as open shells only where all four functionals prefer that by 8 kJ/mol or more, since exact exchange favours it. Other singlet molecules are restricted and untested. r²SCAN has no exact exchange, and usually puts barriers too low. Spin–orbit coupling is left out, but for the levels of free O, OH and halogen atoms, which are from separate first-order PBE0 runs in our DFT code.", "CCSD(T)": "On restricted Hartree–Fock orbitals with a frozen core, in def2-TZVPP, plus MP2's change on going to def2-QZVPP. It isn't extrapolated to a complete basis. Transition metals' outer s and p shells, and the d shells of Ga to Br and In to I, are correlated in these valence bases with no counterpoise correction, which overbinds their saddles and complexes (by up to 26 kJ/mol, or 39%, in a few tests in MP2).", "thermal_terms": "Ideal gases at 1 bar, of rigid rotors with unscaled harmonic vibrations, each in one conformer. The entropy of modes under about 100 cm⁻¹ is damped by Grimme's formula. All the methods share these terms.", "rates": "Transition-state theory from the free reactants over each saddle, with Eckart's tunnelling. That is in series with their meeting, as hard spheres 5 Å across, and with the products' parting, by detailed balance with such a meeting (or for a single product, with its falling apart at kT/h). They're forward rates, in the limit of high pressure, with any complex in a steady state. An error of 10 kJ/mol changes one eightfold at 300 °C. The shared entropies' error can be tenfold too, and isn't in the spread."}, "known_errors": ["Against measurements on small molecules, ωB97M-V missed three of our five marks. Its reaction enthalpies are off by 7 kJ/mol on average (8%) in 27 cases with no transition metal, which passed, and by 20 (24%) in 14 with one, which missed. Its 16 rates of abstraction are off threefold on average, which passed. Its 12 other rates are off twentyfold, and their changes between like cases by 106%, which missed. The worst are its only two of transition metals: Ti(NMe2)4 with NH3 is ten million times too slow, for no known reason, and Fe(CO)4 with H2, which changes spin, 20,000 times too fast. Its 20 activation energies are off by 7 kJ/mol (42%), which missed. In that order CCSD(T), which lacks that Ti case, is off by 6%, 16%, elevenfold, eightfold and 21%. Four more cases have no calculated rate. Nearly all the rates are of silanes and germanes, and none is of Mo, W, Ru, Rh or Ir, nor of an exchange between centres, a silylation, an addition to an oxo or a transfer of O.", "In 47 random cases with a rate, most of them small, a separate search from other random starts gave one over ten times higher in 1 (2%), by 300,000 times, and over ten times lower in 2.", "DFT refines only the potential's lowest saddle for a stage, unless that fails. "], "molecules": {"IrCl3": {"spin": "triplet", "other_spins_over_it_kJ_mol": {"singlet": {"ωB97M-V": 14.1, "PW6B95-D3(BJ)": 18.3, "PBE0-D3(BJ)": 24.4, "r²SCAN-D4": 32.8}}, "reacting_bonds": ["Ir–Cl 2.18 Å, order 1.14"], "charges_e": ["Ir +0.28"], "dipole_D": 1.08, "symmetry_number": 2}, "AlI3": {"spin": "singlet", "reacting_bonds": ["Al–I 2.43 Å, order 1.29"], "charges_e": ["Al +0.35"], "dipole_D": 0.01, "symmetry_number": 6}, "IrCl2I": {"spin": "triplet", "other_spins_over_it_kJ_mol": {"singlet, as one determinant that mixes spins (⟨S²⟩ is 1.01 in ωB97M-V), so the pure spin's gap can be twice this": {"ωB97M-V": 27.3, "PBE0-D3(BJ)": 24.1, "r²SCAN-D4": 25.7}}, "reacting_bonds": ["Ir–I 2.47 Å, order 1.21"], "charges_e": ["Ir +0.20"], "dipole_D": 0.01, "symmetry_number": 2}, "AlClI2": {"spin": "singlet", "reacting_bonds": ["Al–Cl 2.07 Å, order 1.26"], "charges_e": ["Al +0.41"], "dipole_D": 0.55, "symmetry_number": 2}}, "reaction_enthalpy_at_298_K_kJ_mol": {"ωB97M-V": -63.9, "PW6B95-D3(BJ)": -65.8, "PBE0-D3(BJ)": -62.3, "r²SCAN-D4": -63.4, "CCSD(T)": -69.8, "range": "7.5 kJ/mol, 12% of their mean size", "signs": "agree"}, "of_which_zero_point_kJ_mol": 0.3, "reaction_entropy_at_298_K_J_mol_K": 8.9, "ωB97M-V_reaction_free_energy_at_1_bar_kJ_mol": {"100 °C": -67.3, "200 °C": -68.4, "300 °C": -69.6, "400 °C": -70.7}, "paths": [{"whole_spin": "triplet", "tries": 64, "path": "The lowest found. A lower one may exist.", "stages": [{"no_barrier": "On the potential the free reactants can fall together into an intermediate with both the old and the new bonds with no barrier. ωB97X-D3(BJ) single points at 19 places on that approach, from -21 to -257 kJ/mol over those molecules in their lowest spins, show none over 4 kJ/mol, though one between two of them wouldn't show, and that functional and basis tend to bind more than ωB97M-V does."}, {"no_barrier": "On the potential the free products can fall together into an intermediate with both the old and the new bonds with no barrier. ωB97X-D3(BJ) single points at 16 places on that approach, from +7 to -97 kJ/mol over those molecules in their lowest spins, show none over 4 kJ/mol, though one between two of them wouldn't show, and that functional and basis tend to bind more than ωB97M-V does."}], "lowest_complexes_found": [{"what": "the products' complex", "enthalpy_over_the_free_reactants_at_298_K_kJ_mol": {"ωB97M-V": -239.1, "PW6B95-D3(BJ)": -253.6, "PBE0-D3(BJ)": -241.9, "r²SCAN-D4": -227.3, "range": "26.3 kJ/mol, 11% of their mean size", "signs": "agree"}, "entropy_at_298_K_J_mol_K": -183.5, "parting": ["Ir–Cl 4.82 Å, order 0.00", "Al–I 4.79 Å, order 0.02"], "forming": ["Ir–I 2.51 Å, order 1.15", "Al–Cl 2.07 Å, order 1.25"], "other_bonds_between_the_two": ["Ir–Al 2.75 Å, order 0.19", "Ir–I 2.68 Å, order 0.52", "Ir–I 2.79 Å, order 0.41", "Cl–Al 2.17 Å, order 0.93"], "charge_on_the_first_reactants_atoms_e": -0.36, "spin_on_them": 1.35}, {"what": "an intermediate with both the old and the new bonds", "enthalpy_over_the_free_reactants_at_298_K_kJ_mol": {"ωB97M-V": -188.8, "PW6B95-D3(BJ)": -199.5, "PBE0-D3(BJ)": -191.5, "r²SCAN-D4": -176.0, "range": "23.5 kJ/mol, 12% of their mean size", "signs": "agree"}, "entropy_at_298_K_J_mol_K": -184.0, "parting": ["Ir–Cl 2.48 Å, order 0.36", "Al–I 2.56 Å, order 0.86"], "forming": ["Ir–I 2.66 Å, order 0.57", "Al–Cl 2.18 Å, order 0.94"], "other_bonds_between_the_two": ["Ir–Al 2.77 Å, order 0.18", "Ir–I 2.81 Å, order 0.39"], "charge_on_the_first_reactants_atoms_e": -0.23, "spin_on_them": 1.66}]}], "rates": {"no_saddle": "The methods enter only by the reaction's free energy, so their agreement says nothing of the rate's error.", "°C": [100, 200, 300, 400], "log10_rate_constant_cm3_per_molecule_and_s": {"hard spheres": [-9.8, -9.7, -9.7, -9.6]}, "ωB97M-V_log10_chance_per_collision": [0.0, 0.0, 0.0, 0.0], "ωB97M-V_limited_at_300_°C_by": "the reactants' meeting, so this is only a ceiling, and the need to line up can make the real rate far lower"}, "doubts": ["An open 5d shell has strong spin–orbit coupling, which is left out, and can move these energies by tens of kJ/mol.", "Some of these results are doubtful; see the notes after them."], "notes_on_the_results": {"doubts": ["At 100 °C and 1 bar a complex's free energy in ωB97M-V is 103 kJ/mol under both the free reactants' and the products'. So once collisions have cooled it the pair can be held there, and the products may come far more slowly than this rate, which counts only free reactants."]}, "run_times": ["search over shapes, conformers and spins, with the learned potential OrbMol-v2, 4 runs (4 atoms): 13 to 20 s each on 4 vCPUs (AMD EPYC, Intel Xeon).", "ωB97X-D3(BJ) relaxations and vibrations, and single points in four functionals, in PySCF, 2 runs (4 atoms): 2,136 to 2,707 s each on 16 vCPUs (AMD EPYC, Intel Xeon).", "ωB97X-D3(BJ) relaxations and vibrations, and single points in four functionals, in PySCF, 2 runs (4 atoms): 91 to 127 s each on 8 vCPUs (AMD EPYC).", "search for a reaction's path, with the learned potential OrbMol-v2 (8 atoms): 173 s on 16 vCPUs (AMD EPYC).", "ωB97X-D3(BJ) single points along a path, in PySCF, 2 runs (8 atoms): 2,804 to 4,619 s each on 16 vCPUs (AMD EPYC).", "ωB97X-D3(BJ) relaxation of a complex, its vibrations, and single points in four functionals, in PySCF, 2 runs (8 atoms): 3,030 to 4,003 s each on 16 vCPUs (AMD EPYC).", "CCSD(T) in a triple-zeta basis, and MP2 in that and a quadruple-zeta one, in PySCF, 4 runs (4 atoms): 207 to 1,099 s each on 8 vCPUs (AMD EPYC)."]}